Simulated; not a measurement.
{"series": "Domain walls in Hf₀.₅Zr₀.₅O₂ (ordered, in planes that alternate along b), on its own relaxed lattice", "what_changes": "the wall", "about": "These values are gathered from the members' own records, and the series may have further members that aren't given here. A pair of members is compared in the methods that have both. The methods disagree on it if two put it in opposite orders, each by more than any stated margin, and it's otherwise too close to tell if one is within that margin. Signs are counted likewise. A percentage is null where the mean size is within the margin. Agreement between methods doesn't show that they're right.", "quantities": [{"quantity": "the wall's energy, in mJ/m²", "methods_and_checks": ["Plane-wave PAW DFT at 0 K in the DFT code. r²SCAN+rVV10, r²SCAN and PBEsol each have their own structures, and the LDA and HSE06 are single points on the first's, scaled to their own lattices. No directly measured wall energy was found to check these against."], "members": [{"member": "180° wall on (010), with the tetragonal pattern kept and the polar layers in register, moving so that each oxygen stays within its own tetrahedron of cations", "r²SCAN+rVV10": 368.5, "r²SCAN": 337.9, "PBEsol": 351.6, "LDA": 392.1, "HSE06": 331.4}, {"member": "180° wall on (010), with the tetragonal pattern kept and the polar layers shifted by half a cell, moving so that each oxygen stays within its own tetrahedron of cations", "note": "In r²SCAN+rVV10: The cell's two walls aren't alike, so the energy rests on their mean, while the step is one's.", "r²SCAN+rVV10": 344.2, "r²SCAN": 320.3, "PBEsol": 323.3, "LDA": 346.6, "HSE06": 306.9}, {"member": "180° wall on (010), with the tetragonal pattern reversed and the polar layers in register, which is locally Pbca, moving so that each oxygen stays within its own tetrahedron of cations", "r²SCAN+rVV10": -30.2, "r²SCAN": -18.9, "PBEsol": -23.8, "LDA": -31.4, "HSE06": -12.7}, {"member": "180° wall on (100), with the tetragonal pattern kept and the polar layers in register, moving so that each oxygen stays within its own tetrahedron of cations", "r²SCAN+rVV10": 246.7, "r²SCAN": 220.2, "PBEsol": 214.9, "LDA": 237.7, "HSE06": 195.4}, {"member": "180° wall on (100), with the tetragonal pattern reversed and the polar layers in register, moving so that the threefold oxygens pass through the cations' plane, into the next tetrahedron along c", "r²SCAN+rVV10": 235.6, "r²SCAN": 258.2, "PBEsol": 236.3, "LDA": 234.1, "HSE06": 288.3}, {"member": "180° wall on (110), with the tetragonal pattern kept and the polar layers in register, moving so that each oxygen stays within its own tetrahedron of cations", "r²SCAN+rVV10": 338.7, "r²SCAN": 317.4, "PBEsol": 315.6, "LDA": 334.8, "HSE06": 302.8}, {"member": "180° wall on (110), with the tetragonal pattern kept and the polar layers shifted by half a cell, moving so that each oxygen stays within its own tetrahedron of cations", "note": "In r²SCAN+rVV10: The cell's two walls aren't alike, so the energy rests on their mean, while the step is one's. In PBEsol: The cell's two walls aren't alike, so the energy rests on their mean, while the step is one's.", "r²SCAN+rVV10": 396.1, "r²SCAN": 360.9, "PBEsol": 372.2, "LDA": 409.9, "HSE06": 345.9}, {"member": "180° wall on (110), with the tetragonal pattern reversed and the polar layers in register, moving so that the threefold oxygens pass through the cations' plane, into the next tetrahedron along c", "r²SCAN+rVV10": 162.7, "r²SCAN": 177.2, "PBEsol": 159.4, "LDA": 160.6, "HSE06": 195.7}, {"member": "head-to-tail 90° wall on (101), a twin that exchanges a and c, by the operation (c,b,a), moving so that each oxygen stays within its own tetrahedron of cations", "r²SCAN+rVV10": 369.6, "r²SCAN": 367.3, "PBEsol": 342.5, "LDA": 341.5, "HSE06": 380.5}, {"member": "head-to-tail 90° wall on (101), a twin that exchanges a and c, by the operation (c,−b,a), moving so that each oxygen stays within its own tetrahedron of cations", "r²SCAN+rVV10": 605.0, "r²SCAN": 581.5, "PBEsol": 557.5, "LDA": 584.9, "HSE06": 573.4}], "agreement": {"margin": 2.0, "all methods": {"on_each_member's_sign": {"agree": 10, "disagree": 0}, "on_each_pair's_order": {"agree": 40, "disagree": 4, "too_close_to_tell": 1}}, "r²SCAN against r²SCAN+rVV10": {"on_each_member's_sign": {"agree": 10, "disagree": 0}, "on_each_pair's_order": {"agree": 42, "disagree": 2, "too_close_to_tell": 1}, "mean_difference": -11.5, "mean_absolute_difference_as_percent_of_the_mean_size": 6.8, "mean_absolute_difference_in_changes_between_members_as_percent_of_their_mean_size": 13.0}, "PBEsol against r²SCAN+rVV10": {"on_each_member's_sign": {"agree": 10, "disagree": 0}, "on_each_pair's_order": {"agree": 43, "disagree": 1, "too_close_to_tell": 1}, "mean_difference": -18.7, "mean_absolute_difference_as_percent_of_the_mean_size": 6.5, "mean_absolute_difference_in_changes_between_members_as_percent_of_their_mean_size": 10.2}, "LDA against r²SCAN+rVV10": {"on_each_member's_sign": {"agree": 10, "disagree": 0}, "on_each_pair's_order": {"agree": 43, "disagree": 1, "too_close_to_tell": 1}, "mean_difference": -2.61, "mean_absolute_difference_as_percent_of_the_mean_size": 3.4, "mean_absolute_difference_in_changes_between_members_as_percent_of_their_mean_size": 9.2}, "HSE06 against r²SCAN+rVV10": {"on_each_member's_sign": {"agree": 10, "disagree": 0}, "on_each_pair's_order": {"agree": 41, "disagree": 2, "too_close_to_tell": 2}, "mean_difference": -12.9, "mean_absolute_difference_as_percent_of_the_mean_size": 11.5, "mean_absolute_difference_in_changes_between_members_as_percent_of_their_mean_size": 23.1}}}, {"quantity": "the barrier to one step of the whole wall, in mJ/m²", "methods_and_checks": ["Plane-wave PAW DFT at 0 K in the DFT code. r²SCAN+rVV10, r²SCAN and PBEsol each have their own structures, and the LDA and HSE06 are single points on the first's, scaled to their own lattices. These barriers are for a periodic cell, and none has been checked against a measurement. In AlN eight defects' effects on one changed by 100% of their mean size, on average, in a cell of twice the area."], "members": [{"member": "180° wall on (010), with the tetragonal pattern kept and the polar layers in register, moving so that each oxygen stays within its own tetrahedron of cations", "note": "The LDA's value may leave out a well halfway through the step.", "r²SCAN+rVV10": 49.9, "r²SCAN": 51.7, "PBEsol": 46.9, "LDA": 39.5, "HSE06": 46.3}, {"member": "180° wall on (010), with the tetragonal pattern kept and the polar layers shifted by half a cell, moving so that each oxygen stays within its own tetrahedron of cations", "note": "In r²SCAN+rVV10: The cell's two walls aren't alike, so the energy rests on their mean, while the step is one's.", "r²SCAN+rVV10": 74.5, "r²SCAN": 58.6, "PBEsol": 78.3, "LDA": 96.3, "HSE06": 60.9}, {"member": "180° wall on (010), with the tetragonal pattern reversed and the polar layers in register, which is locally Pbca, moving so that each oxygen stays within its own tetrahedron of cations", "note": "In PBEsol: The band passes a form that lies at least 46 meV below both its ends (5% of its height), which the values leave out. The barrier counts from the wall's own form, and a band can pass a monoclinic layer that lies lower than its images show.", "r²SCAN+rVV10": 633.9, "r²SCAN": 595.4, "PBEsol": 578.3, "LDA": 591.5, "HSE06": 567.7}, {"member": "180° wall on (100), with the tetragonal pattern kept and the polar layers in register, moving so that each oxygen stays within its own tetrahedron of cations", "r²SCAN+rVV10": 90.9, "r²SCAN": 96.8, "PBEsol": 100.4, "LDA": 99.6, "HSE06": 96.8}, {"member": "180° wall on (100), with the tetragonal pattern reversed and the polar layers in register, moving so that the threefold oxygens pass through the cations' plane, into the next tetrahedron along c", "r²SCAN+rVV10": 55.6, "r²SCAN": 54.5, "PBEsol": 51.7, "LDA": 60.5, "HSE06": 49.5}, {"member": "180° wall on (110), with the tetragonal pattern kept and the polar layers in register, moving so that each oxygen stays within its own tetrahedron of cations", "r²SCAN+rVV10": 58.8, "r²SCAN": 53.5, "PBEsol": 59.2, "LDA": 68.7, "HSE06": 56.2}, {"member": "180° wall on (110), with the tetragonal pattern kept and the polar layers shifted by half a cell, moving so that each oxygen stays within its own tetrahedron of cations", "note": "In r²SCAN+rVV10: The cell's two walls aren't alike, so the energy rests on their mean, while the step is one's. In PBEsol: The cell's two walls aren't alike, so the energy rests on their mean, while the step is one's.", "r²SCAN+rVV10": 27.4, "r²SCAN": 21.4, "PBEsol": 28.3, "LDA": 33.7, "HSE06": 23.6}, {"member": "180° wall on (110), with the tetragonal pattern reversed and the polar layers in register, moving so that the threefold oxygens pass through the cations' plane, into the next tetrahedron along c", "r²SCAN+rVV10": 52.0, "r²SCAN": 58.6, "PBEsol": 54.5, "LDA": 54.3, "HSE06": 58.3}, {"member": "head-to-tail 90° wall on (101), a twin that exchanges a and c, by the operation (c,b,a), moving so that each oxygen stays within its own tetrahedron of cations", "r²SCAN+rVV10": 148.9, "r²SCAN": 138.4, "PBEsol": 143.0, "LDA": 147.0, "HSE06": 134.0}, {"member": "head-to-tail 90° wall on (101), a twin that exchanges a and c, by the operation (c,−b,a), moving so that each oxygen stays within its own tetrahedron of cations", "r²SCAN+rVV10": 98.3, "r²SCAN": 97.0, "PBEsol": 88.9, "LDA": 88.8, "HSE06": 70.4}], "agreement": {"margin": 2.0, "all methods": {"on_each_member's_sign": {"agree": 10, "disagree": 0}, "on_each_pair's_order": {"agree": 38, "disagree": 4, "too_close_to_tell": 3}}, "r²SCAN against r²SCAN+rVV10": {"on_each_member's_sign": {"agree": 10, "disagree": 0}, "on_each_pair's_order": {"agree": 39, "disagree": 2, "too_close_to_tell": 4}, "mean_difference": -6.43, "mean_absolute_difference_as_percent_of_the_mean_size": 7.2, "mean_absolute_difference_in_changes_between_members_as_percent_of_their_mean_size": 9.8}, "PBEsol against r²SCAN+rVV10": {"on_each_member's_sign": {"agree": 10, "disagree": 0}, "on_each_pair's_order": {"agree": 43, "disagree": 2}, "mean_difference": -6.07, "mean_absolute_difference_as_percent_of_the_mean_size": 7.4, "mean_absolute_difference_in_changes_between_members_as_percent_of_their_mean_size": 11.3}, "LDA against r²SCAN+rVV10": {"on_each_member's_sign": {"agree": 10, "disagree": 0}, "on_each_pair's_order": {"agree": 43, "disagree": 2}, "mean_difference": -1.03, "mean_absolute_difference_as_percent_of_the_mean_size": 9.2, "mean_absolute_difference_in_changes_between_members_as_percent_of_their_mean_size": 12.9}, "HSE06 against r²SCAN+rVV10": {"on_each_member's_sign": {"agree": 10, "disagree": 0}, "on_each_pair's_order": {"agree": 42, "disagree": 3}, "mean_difference": -12.6, "mean_absolute_difference_as_percent_of_the_mean_size": 11.7, "mean_absolute_difference_in_changes_between_members_as_percent_of_their_mean_size": 15.1}}}]}